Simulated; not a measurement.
{"material": "I4/mmm Sm₂O₂Te(101) on P2₁/c Ba₃As₁₄(010)", "family": "junctions of semiconductors and insulators", "design": {"substrate": "Ba3As14", "film": "Sm2O2Te", "fit": 1}, "method": "One abrupt interface between two stoichiometric slabs in vacuum, at 0 K, with the film strained to the substrate. Indices are on the axes of each space group's standard setting. Each crystal was relaxed beforehand in r²SCAN+rVV10 in VASP. The learned potential PET-MAD ranked its faces and endings, and with D3 chose the arrangement, and but for magnetic metals and some other magnets set the film's thinning and inner displacements and each slab's far face, which DFT holds as they are. r²SCAN+rVV10 in our DFT code (PAW, 480 eV, dipole correction) relaxed up to 6 Å on each side of the interface, and the same atoms of each slab alone, for up to three pairs of endings. The values are those of the pair with the highest work of separation less the cost of its two cuts, which is the potential's less what the bare slabs gain in DFT. Band edges are those of the unstrained bulk crystals in HSE06, plus any spin–orbit shift from r²SCAN in VASP, lined up by the atoms' potentials in each slab's middle, and followed to the interface along any field there.", "check_against_measurements": {"summary": "The valence offsets were compared with published measurements on 103 pairs, whatever face was measured, and the conduction offsets on 40, many of them derived from measured gaps. They were 0.91 and 0.93 eV off (root mean square). Half of the valence offsets were within 0.38 eV, but 19 missed by over 1 eV, and the worst by 3.9 eV. Sorted afterwards, those with a face that is said to be made neutral by a partly filled plane, or with a warning of a field, did no better than predicting no change, and those with a gap of over 6 eV were about 1.2 eV off. The work and the dipole are unchecked. About a fifth of the library was added after this comparison: most of its magnets, ordered alloys and semimetals, every crystal of over 24 atoms, and those with Pr, Nd or a noble gas.", "properties": {"valence offset": {"bar": "missed, with a mean error in a change of 0.92 eV, against a bar of 0.35 and 1.76 for predicting no change", "least_change_taken_as_resolved": "0.95 eV"}, "conduction offset": {"bar": "missed, with a mean error in a change of 0.70 eV, against a bar of 0.35 and 1.42 for predicting no change", "least_change_taken_as_resolved": "0.95 eV"}}}, "known_limit": "Where our DFT code holds a lanthanide's 4f shell in the core, it uses pslibrary's PAW files with an added f projector. That projector was set by agreement with VASP, so a repeat in VASP isn't wholly independent.", "warnings": ["The 4f electrons of Sm are held in the core, as for a trivalent atom, by pslibrary's PAW files with an added f projector that was set by agreement with VASP.", "Only those faces of Ba₃As₁₄ that have small cells were tried, so it may have one of lower energy.", "Nothing tests how far the two crystals would react in time, or whether this interface could be grown. Other faces, endings or oxygen contents can give very different values."], "caution": "Some of these results are doubtful; see the notes after them.", "substrate": {"formula": "Ba3As14", "space_group": "P2_1/c", "lattice_lengths_A": [6.878, 13.681, 12.175], "face": "(010)", "cells_in_the_ending": 1, "outer_planes_before_relaxing": "As, As at 0.8 Å, As at 1.3 Å, BaAs at 1.8 Å (the cut goes through a plane of As₂, and leaves it partly filled, with As)", "on_the_relaxed_bare_face": "each element's outermost atom lies at a depth of 0.0 Å for As and 2.1 Å for Ba", "hse06_gap_eV": 1.76, "r2scan_rvv10_gap_without_spin_orbit_coupling_eV": 1.4, "spin_orbit_coupling_included": true, "bare_ionisation_energy_eV": 5.53, "bare_electron_affinity_eV": 3.77}, "film": {"formula": "Sm2O2Te", "space_group": "I4/mmm", "lattice_lengths_A": [3.991, 3.991, 12.676], "face": "(101)", "cells_in_the_ending": 1, "outer_planes_before_relaxing": "Sm, O at 0.3 Å, Te at 1.3 Å, O at 2.2 Å", "on_the_relaxed_bare_face": "each element's outermost atom lies at a depth of 0.0 Å for Sm, 0.1 Å for O and 1.0 Å for Te", "note": "The lattice lengths are the unstrained crystal's, and the bare levels the strained film's.", "hse06_gap_eV": 2.03, "r2scan_rvv10_gap_without_spin_orbit_coupling_eV": 1.81, "spin_orbit_coupling_included": true, "bare_ionisation_energy_eV": 3.42, "bare_electron_affinity_eV": 1.39}, "fit": "5 cells of Sm₂O₂Te(101) on 2 of Ba₃As₁₄(010), with [15-1] along [001], in 138.5 Å² and 261 atoms; the film is strained by +3.5% and +0.9% in the plane and +0.3% along its normal", "values": {"valence_offset_eV": 0.62, "conduction_offset_eV": 0.88, "work_of_separation_J_per_m2": 0.53, "shortest_distance_across_A": 2.48, "interface_dipole_eV": -1.49, "alignment": "staggered (type II), with the lower conduction edge in Ba₃As₁₄ and the higher valence edge in Sm₂O₂Te"}, "standard_errors": {}, "definitions": {"valence_offset_eV": "The film's valence edge less the substrate's.", "conduction_offset_eV": "The film's conduction edge less the substrate's.", "work_of_separation_J_per_m2": "The energy to part the interface into two relaxed slabs, with the film still strained.", "shortest_distance_across_A": "The shortest distance between an atom of the substrate and one of the film.", "interface_dipole_eV": "How far joining raises the film's levels against the substrate's, from where a common vacuum level puts them."}, "search": ["the learned potential PET-MAD, with D3's dispersion, relaxed 32 placings, and has a work of separation of 0.56 J/m² for this one", "Ba₃As₁₄ ends, before relaxing and in one cell of its face, in As, As at 0.8 Å, As at 1.3 Å, BaAs at 1.8 Å (the cut goes through a plane of As₂, and leaves it partly filled, with As)", "Sm₂O₂Te ends, before relaxing and in one cell of its face, in Sm, O at 0.3 Å, Te at 1.3 Å, O at 2.2 Å", "the potential has no spin, and was given Y in place of Sm"], "other_endings": [], "bonding": "shortest distance across 2.48 Å (O–Ba, the film's atom first); contacts within 1.17 times their covalent radii and 0.7 Å of both atoms' shortest: O–Ba 0.7 per nm² at 2.48 Å, Sm–As 4.3 per nm² at 2.96–3.64 Å", "structure": {"cell_A": [[6.846, 10.067, 0.0], [-6.91, 10.067, 0.0], [0.0, 0.0, 60.48]], "symbols": "As As As Ba As As As As Ba As As As As Ba As As As As As As Ba As As As As Ba As As As As Ba As As As As As As Ba As As As As Ba As As As As Ba As As As As As As Ba As As As As Ba As As As As Ba As As As As As As Ba As As As As Ba As As As As Ba As As As As As As Ba As As As As Ba As As As As Ba As As As As As As Ba As As As As Ba As As As As Ba As As As As As As Ba As As As As Ba As As As As Ba As As As Sm O Te O Sm Sm O Te O Sm Sm O Te O Sm Sm O Te O Sm Sm O Te O Sm Sm O Te O Sm Sm O Te O Sm Sm O Te O Sm Sm O Te O Sm Sm O Te O Sm Sm O Te O Sm Sm O Te O Sm Sm O Te O Sm Sm O Te O Sm Sm O Te O Sm Sm O Te O Sm Sm O Te O Sm Sm O Te O Sm Sm O Te O Sm Sm O Te O Sm Sm O Te O Sm Sm O Te O Sm Sm O Te O Sm Sm O Te O Sm Sm O Te O Sm", "substrate_atoms": 136, "positions_from_the_learned_potential_A": [[1.08, 8.62, 6.91], [2.75, 7.13, 7.86], [1.45, 5.11, 8.29], [-5.12, 10.94, 9.07], [-0.65, 18.46, 8.53], [-0.39, 16.18, 9.45], [2.9, 8.13, 10.1], [-0.83, 11.96, 10.8], [-3.44, 15.11, 10.93], [0.6, 8.01, 10.76], [-3.05, 11.84, 11.65], [0.4, 3.76, 11.93], [0.67, 1.39, 12.78], [4.74, 8.78, 12.96], [-1.23, 14.84, 13.38], [-2.63, 12.88, 13.82], [2.55, 6.35, 13.86], [-0.91, 11.39, 14.63], [0.82, 7.85, 14.68], [2.22, 9.81, 15.12], [1.32, 3.75, 15.53], [4.09, 6.43, 15.72], [3.8, 8.79, 16.59], [0.43, 6.8, 16.85], [-2.73, 13.23, 17.62], [0.0, 0.0, 17.67], [2.67, 6.9, 17.72], [-0.49, 13.33, 18.49], [-3.86, 11.34, 18.75], [-4.16, 13.71, 19.62], [-1.38, 16.39, 19.8], [-2.29, 10.33, 20.22], [-0.89, 12.29, 20.66], [0.84, 8.75, 20.7], [-2.61, 13.78, 21.47], [2.57, 7.25, 21.52], [1.17, 5.29, 21.96], [-4.81, 11.35, 22.37], [-0.73, 18.74, 22.56], [-0.44, 16.38, 23.43], [2.96, 8.3, 23.69], [-0.79, 11.94, 24.46], [3.42, 5.03, 24.51], [0.73, 8.2, 24.56], [-3.03, 11.83, 25.33], [0.37, 3.76, 25.59], [0.67, 1.39, 26.46], [4.74, 8.78, 26.65], [-1.23, 14.84, 27.06], [-2.63, 12.88, 27.5], [2.55, 6.35, 27.55], [-0.91, 11.39, 28.32], [0.82, 7.85, 28.36], [2.22, 9.81, 28.8], [1.24, 3.78, 29.15], [4.07, 6.39, 29.41], [3.8, 8.74, 30.26], [0.35, 6.76, 30.51], [-3.12, 12.96, 31.34], [6.71, 10.24, 31.29], [2.55, 6.89, 31.38], [-0.81, 13.02, 31.85], [-4.13, 11.33, 32.89], [-4.09, 13.76, 33.55], [-1.5, 16.16, 32.77], [-2.33, 10.22, 34.0], [-0.79, 12.12, 34.15], [-2.1, 13.97, 34.91], [-5.8, 8.62, 6.91], [-4.13, 7.13, 7.86], [1.42, 15.18, 8.29], [1.76, 10.94, 9.07], [-0.61, 8.39, 8.53], [-0.36, 6.11, 9.45], [-3.97, 8.13, 10.1], [-0.8, 1.9, 10.8], [-3.41, 5.04, 10.93], [0.57, 18.08, 10.76], [3.83, 11.84, 11.65], [0.37, 13.83, 11.93], [0.63, 11.46, 12.78], [-2.14, 8.78, 12.96], [-1.2, 4.77, 13.38], [4.25, 12.88, 13.82], [-4.33, 6.35, 13.86], [-0.87, 1.32, 14.63], [0.79, 17.92, 14.68], [-4.66, 9.81, 15.12], [1.29, 13.82, 15.53], [-2.79, 6.43, 15.72], [-3.08, 8.79, 16.59], [0.4, 16.87, 16.85], [4.15, 13.23, 17.62], [-0.03, 10.07, 17.67], [-4.21, 6.9, 17.72], [-0.46, 3.27, 18.49], [3.02, 11.34, 18.75], [2.72, 13.71, 19.62], [-1.35, 6.32, 19.8], [4.59, 10.33, 20.22], [-0.86, 2.22, 20.66], [0.81, 18.82, 20.7], [4.27, 13.78, 21.47], [-4.31, 7.25, 21.52], [1.14, 15.36, 21.96], [2.07, 11.35, 22.37], [-0.7, 8.67, 22.56], [-0.41, 6.31, 23.43], [-3.91, 8.3, 23.69], [-0.76, 1.87, 24.46], [3.39, 15.1, 24.51], [0.69, 18.26, 24.56], [3.85, 11.83, 25.33], [0.34, 13.82, 25.59], [0.64, 11.46, 26.46], [-2.14, 8.78, 26.65], [-1.2, 4.77, 27.06], [4.25, 12.88, 27.5], [-4.33, 6.35, 27.55], [-0.87, 1.32, 28.32], [0.79, 17.92, 28.36], [-4.66, 9.81, 28.8], [1.24, 13.84, 29.2], [-2.75, 6.45, 29.37], [-3.04, 8.82, 30.23], [0.55, 17.0, 30.58], [4.34, 13.19, 31.01], [-0.02, 9.92, 31.3], [-4.06, 6.92, 31.42], [-0.45, 3.34, 32.24], [3.09, 11.3, 32.11], [2.55, 13.66, 32.63], [-0.39, 5.74, 35.06], [4.45, 10.45, 33.92], [-1.14, 2.43, 34.38], [3.74, 13.9, 34.7], [-1.17, 11.72, 53.57], [-0.23, 9.71, 53.52], [3.31, 11.66, 52.66], [-0.45, 11.72, 51.61], [0.55, 9.72, 51.41], [4.69, 9.7, 50.19], [-1.11, 9.71, 49.86], [2.01, 11.79, 49.01], [5.12, 9.76, 48.06], [-0.7, 9.61, 47.67], [3.48, 9.94, 46.53], [4.54, 11.79, 46.13], [0.77, 11.79, 45.19], [3.88, 9.76, 44.24], [4.93, 11.62, 43.85], [2.24, 9.94, 42.71], [3.3, 11.79, 42.31], [-0.47, 11.79, 41.36], [2.63, 9.83, 40.52], [3.69, 11.84, 40.15], [0.97, 9.86, 38.97], [1.99, 11.84, 38.73], [-1.81, 11.83, 37.92], [1.67, 9.82, 36.85], [2.53, 11.86, 36.61], [-1.16, 7.69, 53.57], [-0.22, 5.68, 53.52], [3.32, 7.63, 52.66], [-0.44, 7.7, 51.61], [0.57, 5.69, 51.41], [-2.21, 15.75, 50.19], [-1.1, 5.69, 49.86], [2.02, 7.76, 49.01], [-1.77, 15.8, 48.06], [-0.68, 5.58, 47.67], [3.5, 5.91, 46.53], [4.55, 7.77, 46.13], [0.78, 7.76, 45.19], [3.9, 5.74, 44.24], [4.95, 7.6, 43.85], [2.26, 5.91, 42.71], [3.31, 7.77, 42.31], [-0.46, 7.76, 41.36], [2.65, 5.81, 40.53], [3.72, 7.83, 40.17], [0.98, 5.79, 39.01], [1.96, 7.81, 38.75], [-1.82, 7.79, 37.49], [1.6, 5.82, 36.7], [2.72, 7.93, 36.8], [-1.15, 3.67, 53.57], [-0.21, 1.66, 53.52], [-3.58, 13.67, 52.66], [-0.42, 3.67, 51.61], [0.58, 1.67, 51.41], [-2.19, 11.72, 50.19], [-1.08, 1.66, 49.86], [2.03, 3.74, 49.01], [-1.76, 11.78, 48.06], [-0.67, 1.55, 47.67], [-3.4, 11.95, 46.53], [-2.34, 13.81, 46.13], [0.79, 3.74, 45.19], [-3.0, 11.78, 44.24], [-1.95, 13.64, 43.85], [-4.64, 11.95, 42.71], [-3.59, 13.81, 42.31], [-0.45, 3.74, 41.36], [-4.26, 11.83, 40.53], [-3.19, 13.87, 40.17], [1.0, 1.74, 38.97], [1.97, 3.8, 38.78], [-1.69, 3.96, 37.86], [-5.16, 11.83, 36.87], [-4.24, 13.77, 36.77], [5.71, 9.71, 53.57], [-0.26, 17.76, 53.52], [-3.56, 9.64, 52.66], [6.43, 9.71, 51.61], [0.53, 17.77, 51.41], [-2.18, 7.69, 50.19], [-1.14, 17.77, 49.86], [-4.86, 9.78, 49.01], [-1.75, 7.75, 48.06], [-0.72, 17.66, 47.67], [-3.39, 7.92, 46.53], [-2.33, 9.78, 46.13], [-6.1, 9.78, 45.19], [-2.99, 7.75, 44.24], [-1.94, 9.61, 43.85], [-4.63, 7.92, 42.71], [-3.57, 9.78, 42.31], [6.41, 9.78, 41.36], [-4.22, 7.82, 40.51], [-3.19, 9.85, 40.16], [0.95, 17.9, 38.93], [-4.88, 9.82, 38.72], [5.04, 9.93, 37.77], [-5.19, 7.82, 36.8], [-4.19, 9.84, 36.67], [-1.18, 15.75, 53.57], [-0.25, 13.74, 53.52], [-3.55, 5.62, 52.66], [-0.46, 15.75, 51.61], [0.54, 13.75, 51.41], [-2.17, 3.66, 50.19], [-1.12, 13.74, 49.86], [2.0, 15.82, 49.01], [-1.73, 3.72, 48.06], [-0.71, 13.64, 47.67], [3.47, 13.96, 46.53], [-2.32, 5.75, 46.13], [0.75, 15.82, 45.19], [3.87, 13.79, 44.24], [-1.92, 5.58, 43.85], [2.23, 13.96, 42.71], [-3.56, 5.75, 42.31], [-0.49, 15.82, 41.36], [2.64, 13.85, 40.52], [-3.18, 5.81, 40.16], [0.94, 13.83, 39.01], [1.93, 15.88, 38.76], [-1.87, 16.05, 37.76], [1.55, 13.85, 36.94], [2.5, 15.83, 36.71]], "relaxed_positions_A": [[1.08, 8.62, 6.91], [2.75, 7.13, 7.86], [1.45, 5.11, 8.29], [-5.12, 10.94, 9.07], [-0.65, 18.46, 8.53], [-0.39, 16.18, 9.45], [2.9, 8.13, 10.1], [-0.83, 11.96, 10.8], [-3.44, 15.11, 10.93], [0.6, 8.01, 10.76], [-3.05, 11.84, 11.65], [0.4, 3.76, 11.93], [0.67, 1.39, 12.78], [4.74, 8.78, 12.96], [-1.23, 14.84, 13.38], [-2.63, 12.88, 13.82], [2.55, 6.35, 13.86], [-0.91, 11.39, 14.63], [0.82, 7.85, 14.68], [2.22, 9.81, 15.12], [1.32, 3.75, 15.53], [4.09, 6.43, 15.72], [3.8, 8.79, 16.59], [0.43, 6.8, 16.85], [-2.73, 13.23, 17.62], [0.0, 0.0, 17.67], [2.67, 6.9, 17.72], [-0.49, 13.33, 18.49], [-3.86, 11.34, 18.75], [-4.16, 13.71, 19.62], [-1.38, 16.39, 19.8], [-2.29, 10.33, 20.22], [-0.89, 12.29, 20.66], [0.84, 8.75, 20.7], [-2.61, 13.78, 21.47], [2.57, 7.25, 21.52], [1.17, 5.29, 21.96], [-4.81, 11.35, 22.37], [-0.73, 18.74, 22.56], [-0.44, 16.38, 23.43], [2.96, 8.3, 23.69], [-0.79, 11.94, 24.46], [3.42, 5.03, 24.51], [0.73, 8.2, 24.56], [-3.03, 11.83, 25.33], [0.37, 3.76, 25.59], [0.67, 1.39, 26.46], [4.74, 8.78, 26.65], [-1.23, 14.84, 27.06], [-2.63, 12.88, 27.5], [2.55, 6.35, 27.55], [-0.91, 11.39, 28.32], [0.82, 7.85, 28.36], [2.22, 9.81, 28.8], [1.3, 3.73, 29.2], [4.04, 6.41, 29.42], [3.73, 8.74, 30.33], [0.28, 6.72, 30.47], [-3.06, 12.82, 31.37], [6.7, 10.26, 31.39], [2.47, 6.89, 31.38], [-0.74, 12.94, 31.87], [-3.99, 11.22, 33.0], [-3.98, 13.62, 33.66], [-1.61, 15.97, 32.66], [-2.15, 10.19, 34.12], [-0.63, 12.07, 34.2], [-2.0, 13.88, 34.98], [-5.8, 8.62, 6.91], [-4.13, 7.13, 7.86], [1.42, 15.18, 8.29], [1.76, 10.94, 9.07], [-0.61, 8.39, 8.53], [-0.36, 6.11, 9.45], [-3.97, 8.13, 10.1], [-0.8, 1.9, 10.8], [-3.41, 5.04, 10.93], [0.57, 18.08, 10.76], [3.83, 11.84, 11.65], [0.37, 13.83, 11.93], [0.63, 11.46, 12.78], [-2.14, 8.78, 12.96], [-1.2, 4.77, 13.38], [4.25, 12.88, 13.82], [-4.33, 6.35, 13.86], [-0.87, 1.32, 14.63], [0.79, 17.92, 14.68], [-4.66, 9.81, 15.12], [1.29, 13.82, 15.53], [-2.79, 6.43, 15.72], [-3.08, 8.79, 16.59], [0.4, 16.87, 16.85], [4.15, 13.23, 17.62], [-0.03, 10.07, 17.67], [-4.21, 6.9, 17.72], [-0.46, 3.27, 18.49], [3.02, 11.34, 18.75], [2.72, 13.71, 19.62], [-1.35, 6.32, 19.8], [4.59, 10.33, 20.22], [-0.86, 2.22, 20.66], [0.81, 18.82, 20.7], [4.27, 13.78, 21.47], [-4.31, 7.25, 21.52], [1.14, 15.36, 21.96], [2.07, 11.35, 22.37], [-0.7, 8.67, 22.56], [-0.41, 6.31, 23.43], [-3.91, 8.3, 23.69], [-0.76, 1.87, 24.46], [3.39, 15.1, 24.51], [0.69, 18.26, 24.56], [3.85, 11.83, 25.33], [0.34, 13.82, 25.59], [0.64, 11.46, 26.46], [-2.14, 8.78, 26.65], [-1.2, 4.77, 27.06], [4.25, 12.88, 27.5], [-4.33, 6.35, 27.55], [-0.87, 1.32, 28.32], [0.79, 17.92, 28.36], [-4.66, 9.81, 28.8], [1.29, 13.83, 29.26], [-2.76, 6.45, 29.37], [-3.04, 8.83, 30.23], [0.53, 17.02, 30.59], [4.37, 13.15, 31.04], [0.04, 9.87, 31.32], [-4.08, 6.94, 31.42], [-0.44, 3.4, 32.25], [3.14, 11.29, 32.26], [2.6, 13.67, 32.69], [-0.4, 5.9, 35.33], [4.52, 10.53, 34.07], [-1.09, 2.54, 34.45], [3.79, 14.03, 34.72], [-1.27, 11.8, 53.95], [-0.33, 9.79, 53.89], [3.21, 11.74, 53.03], [-0.55, 11.8, 51.98], [0.46, 9.8, 51.78], [4.6, 9.78, 50.56], [-1.21, 9.79, 50.23], [1.91, 11.87, 49.38], [5.03, 9.84, 48.44], [-0.79, 9.69, 48.04], [3.39, 10.01, 46.9], [4.44, 11.87, 46.51], [0.67, 11.87, 45.56], [3.79, 9.84, 44.62], [4.84, 11.7, 44.22], [2.15, 10.01, 43.08], [3.2, 11.87, 42.69], [-0.57, 11.87, 41.74], [2.57, 9.9, 40.81], [3.68, 11.92, 40.45], [0.88, 9.92, 39.19], [1.96, 11.91, 38.94], [-1.8, 11.89, 38.12], [1.65, 9.88, 37.0], [2.55, 11.95, 36.78], [-1.25, 7.77, 53.95], [-0.32, 5.76, 53.89], [3.23, 7.71, 53.03], [-0.53, 7.78, 51.98], [0.47, 5.77, 51.78], [-2.3, 15.82, 50.56], [-1.19, 5.77, 50.23], [1.93, 7.84, 49.38], [-1.87, 15.88, 48.44], [-0.78, 5.66, 48.04], [3.4, 5.99, 46.9], [4.46, 7.84, 46.51], [0.68, 7.84, 45.56], [3.8, 5.81, 44.62], [4.85, 7.67, 44.22], [2.16, 5.99, 43.08], [3.22, 7.84, 42.69], [-0.56, 7.84, 41.74], [2.59, 5.89, 40.83], [3.74, 7.91, 40.48], [0.88, 5.89, 39.31], [1.96, 7.88, 38.97], [-1.77, 7.86, 37.82], [1.59, 5.91, 36.81], [2.76, 7.97, 36.97], [-1.24, 3.75, 53.95], [-0.3, 1.73, 53.89], [-3.67, 13.75, 53.03], [-0.52, 3.75, 51.98], [0.48, 1.74, 51.78], [-2.29, 11.8, 50.56], [-1.18, 1.74, 50.23], [1.94, 3.81, 49.38], [-1.86, 11.85, 48.44], [-0.77, 1.63, 48.04], [-3.5, 12.03, 46.9], [-2.44, 13.88, 46.51], [0.7, 3.81, 45.56], [-3.1, 11.85, 44.62], [-2.05, 13.71, 44.22], [-4.74, 12.03, 43.08], [-3.68, 13.88, 42.69], [-0.54, 3.81, 41.74], [-4.32, 11.91, 40.82], [-3.18, 13.94, 40.48], [0.9, 1.83, 39.21], [1.94, 3.9, 39.02], [-1.75, 3.97, 38.02], [-5.2, 11.92, 37.05], [-4.22, 13.9, 36.95], [5.62, 9.79, 53.95], [-0.35, 17.84, 53.89], [-3.66, 9.72, 53.03], [6.34, 9.79, 51.98], [0.43, 17.85, 51.78], [-2.28, 7.77, 50.56], [-1.23, 17.85, 50.23], [-4.96, 9.85, 49.38], [-1.84, 7.83, 48.44], [-0.82, 17.74, 48.04], [-3.48, 8.0, 46.9], [-2.43, 9.86, 46.51], [-6.2, 9.85, 45.56], [-3.08, 7.83, 44.62], [-2.03, 9.69, 44.22], [-4.72, 8.0, 43.08], [-3.67, 9.86, 42.69], [6.32, 9.85, 41.74], [-4.29, 7.89, 40.8], [-3.17, 9.93, 40.47], [0.85, 17.98, 39.18], [-4.89, 9.9, 38.95], [5.08, 9.98, 38.01], [-5.21, 7.91, 36.99], [-4.18, 9.92, 36.86], [-1.28, 15.83, 53.95], [-0.34, 13.82, 53.89], [-3.65, 5.7, 53.03], [-0.56, 15.83, 51.98], [0.45, 13.83, 51.78], [-2.26, 3.74, 50.56], [-1.22, 13.82, 50.23], [1.9, 15.89, 49.38], [-1.83, 3.8, 48.44], [-0.8, 13.71, 48.04], [3.38, 14.04, 46.9], [-2.41, 5.83, 46.51], [0.66, 15.89, 45.56], [3.78, 13.87, 44.62], [-2.02, 5.66, 44.22], [2.14, 14.04, 43.08], [-3.66, 5.83, 42.69], [-0.58, 15.89, 41.74], [2.57, 13.93, 40.81], [-3.18, 5.88, 40.46], [0.82, 13.9, 39.25], [1.9, 15.95, 38.99], [-1.84, 16.03, 38.02], [1.48, 13.92, 37.1], [2.51, 15.9, 36.89]], "largest_force_eV_per_A": 0.102}, "notes_on_the_results": {"warnings": ["Ba₃As₁₄'s bare levels, and so the dipole, are those of its partly filled plane, and may be far from a real surface's. So may the line-up, where the crystals hardly bond.", "In the slab of Sm₂O₂Te, the elements' potentials have shifted from the bulk's by amounts that differ by 0.58 eV, and their mean places its edges.", "The joined cell has rearranged, moving an atom of Ba in Ba₃As₁₄ by 2.1 Å, and another search could end elsewhere.", "In the joined cell, through much of the slab of Sm₂O₂Te, some distances between neighbours have changed by about 0.3 Å beyond any strain, so it may no longer have the structure that is named."]}, "run_times": ["structure search with the learned potential PET-MAD and D3 (261 atoms): 957 s on 16 vCPUs (AMD EPYC).", "r²SCAN+rVV10 potentials and edges of a bulk crystal in our DFT code, 2 runs (5 to 34 atoms): 14 to 16 s each on 16 vCPUs (AMD EPYC, Intel Xeon).", "HSE06 band edges of a bulk crystal in our DFT code (34 atoms): 66 s on 60 vCPUs (Intel Xeon).", "HSE06 band edges of a bulk crystal in our DFT code (5 atoms): 119 s on 16 vCPUs (AMD EPYC).", "r²SCAN+rVV10 relaxation of a slab in our DFT code (261 atoms): 3,791 s on 60 vCPUs (Intel Xeon).", "r²SCAN+rVV10 single point of a slab in our DFT code, 3 runs (125 to 261 atoms): 81 to 906 s each on 16 vCPUs (Intel Xeon).", "r²SCAN+rVV10 relaxation of a slab in our DFT code, 2 runs (125 to 136 atoms): 282 to 344 s each on 16 vCPUs (AMD EPYC, Intel Xeon).", "r²SCAN+rVV10 relaxation of a slab in our DFT code, with no result as it stopped with an error, 2 runs: 803 to 808 s each on 16 vCPUs (Intel Xeon)."]}